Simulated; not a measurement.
{"series": "Adsorption of NH3 on fluorinated crystalline oxides, beyond DFT", "what_changes": "the oxide", "about": "These values are gathered from the members' own records, and the series may have further members that aren't given here. A pair of members is compared in the methods that have both. The methods disagree on it if two put it in opposite orders, each by more than any stated margin, and it's otherwise too close to tell if one is within that margin. Signs are counted likewise. A percentage is null where the mean size is within the margin. Agreement between methods doesn't show that they're right.", "quantities": [{"quantity": "adsorption energy, in eV", "methods_and_checks": ["Plane-wave PAW DFT, with one adsorbate in a periodic slab's cell. A learned potential proposed the poses, r²SCAN+rVV10 relaxed the best, and the other functionals took its lowest structure, which they relaxed again on metals and left as it was elsewhere, so another form may be lower in them. Each value is for the lowest structure found in which the adsorbate stays whole, counted from the clean slab and the free adsorbate, and is negative for binding. A member that reacted in every start, or in effect in its lowest structure, is missing. Reactions weren't searched for and no barrier was calculated, so a member with no remark on a lower product may be only metastable too. Members can also differ in their cell, as each one's coverage shows, and unlike surfaces in their slab's thickness and in how fully they're ended. The methods beyond DFT are single points on r²SCAN+rVV10's structures. The RPA takes the whole slab and PBEsol's orbitals, and rSE adds renormalised single excitations. A CCSD(T)-corrected value is RPA+rSE's on the slab, or failing that r²SCAN+rVV10's, plus CCSD(T)'s difference from it on a capped cluster."], "members": [{"member": "fluorinated α-Al₂O₃(0001), with 15.3 bridging F per nm²", "note": "0.7 per nm²; no bond to the surface; in r²SCAN+rVV10 its class is unchecked against measurements; in RPA+rSE its class is unchecked against measurements", "RPA+rSE": -0.17, "RPA": -0.11, "r²SCAN+rVV10": -0.19, "rev-vdW-DF2": -0.15, "RPBE-D3": -0.13, "HSE06-D3": -0.18, "ωB97M-V": -0.2}, {"member": "α-cristobalite SiO₂(101) with 4.9 F per nm²", "note": "0.6 per nm²; no bond to the surface; in r²SCAN+rVV10 its class is unchecked against measurements; in CCSD(T) its class is unchecked against measurements", "CCSD(T)-corrected": -0.28, "RPA+rSE": -0.3, "RPA": -0.24, "r²SCAN+rVV10": -0.34, "rev-vdW-DF2": -0.28, "RPBE-D3": -0.28, "HSE06-D3": -0.31, "ωB97M-V": -0.33}, {"member": "fluorinated anatase TiO₂(101), with 5.2 terminal F and 5.2 bridging F per nm²", "note": "0.9 per nm²; N bonded to the surface's Ti at 2.24 Å, hydrogen-bonded; in r²SCAN+rVV10 its class is unchecked against measurements; in RPA+rSE its class is unchecked against measurements", "RPA+rSE": -0.77, "RPA": -0.67, "r²SCAN+rVV10": -0.77, "rev-vdW-DF2": -0.65, "RPBE-D3": -0.66, "HSE06-D3": -0.66, "ωB97M-V": -0.7}, {"member": "fluorinated wurtzite ZnO(10-10), with 11.9 F per nm²", "note": "0.7 per nm²; N bonded to the surface's Zn at 2.01 Å, hydrogen-bonded, with 1 Zn–O bond of the slab opened; counted from a metastable form of the clean slab; in r²SCAN+rVV10 its class is unchecked against measurements; in RPA+rSE its class is unchecked against measurements", "RPA+rSE": -1.24, "RPA": -1.22, "r²SCAN+rVV10": -1.34, "rev-vdW-DF2": -1.3, "RPBE-D3": -1.29, "HSE06-D3": -1.3, "ωB97M-V": -1.34}, {"member": "fluorinated β-Ga₂O₃(010), with 2.9 terminal F and 8.7 bridging F per nm²", "note": "0.7 per nm²; N bonded to the surface's Ga at 1.97 Å, hydrogen-bonded, with 1 Ga–F bond of the slab opened; counted from a metastable form of the clean slab; in r²SCAN+rVV10 its class is unchecked against measurements; in RPA+rSE its class is unchecked against measurements", "RPA+rSE": -2.06, "RPA": -2.08, "r²SCAN+rVV10": -2.2, "rev-vdW-DF2": -1.99, "RPBE-D3": -1.8, "HSE06-D3": -2.16, "ωB97M-V": -2.12}, {"member": "fluorinated bixbyite Y₂O₃(111), with 3.1 bridging F per nm²", "note": "0.5 per nm²; N bonded to the surface's Y at 2.54 Å, hydrogen-bonded; in r²SCAN+rVV10 its class is unchecked against measurements; in RPA+rSE its class is unchecked against measurements", "RPA+rSE": -1.0, "RPA": -0.97, "r²SCAN+rVV10": -1.03, "rev-vdW-DF2": -0.97, "RPBE-D3": -0.96, "HSE06-D3": -1.09, "ωB97M-V": -1.03}, {"member": "fluorinated monoclinic ZrO₂(-111), with 18.0 F per nm²", "note": "0.8 per nm²; N bonded to the surface's Zr at 2.39 Å, hydrogen-bonded, with 1 Zr–F bond of the slab opened; counted from a metastable form of the clean slab; in r²SCAN+rVV10 its class is unchecked against measurements; in RPA+rSE its class is unchecked against measurements", "RPA+rSE": -1.3, "RPA": -1.31, "r²SCAN+rVV10": -1.35, "rev-vdW-DF2": -1.2, "RPBE-D3": -1.07, "HSE06-D3": -1.39, "ωB97M-V": -1.37}, {"member": "fluorinated bixbyite In₂O₃(111), with 3.4 bridging F per nm²", "note": "0.6 per nm²; N bonded to the surface's In at 2.29 Å, hydrogen-bonded; in r²SCAN+rVV10 its class is unchecked against measurements; in RPA+rSE its class is unchecked against measurements", "RPA+rSE": -1.25, "RPA": -1.19, "r²SCAN+rVV10": -1.34, "rev-vdW-DF2": -1.19, "RPBE-D3": -1.05, "HSE06-D3": -1.32, "ωB97M-V": -1.3}, {"member": "fluorinated rutile SnO₂(110), with 4.7 terminal F and 4.7 bridging F per nm²", "note": "0.8 per nm²; N bonded to the surface's Sn at 2.26 Å, hydrogen-bonded; in r²SCAN+rVV10 its class is unchecked against measurements; in RPA+rSE its class is unchecked against measurements", "RPA+rSE": -1.19, "RPA": -1.1, "r²SCAN+rVV10": -1.24, "rev-vdW-DF2": -1.08, "RPBE-D3": -0.89, "HSE06-D3": -1.17, "ωB97M-V": -1.21}, {"member": "fluorinated monoclinic HfO₂(-111), with 18.3 F per nm²", "note": "0.8 per nm²; N bonded to the surface's Hf at 2.36 Å, hydrogen-bonded, with 1 Hf–F bond of the slab opened; counted from a metastable form of the clean slab; in r²SCAN+rVV10 its class is unchecked against measurements; in RPA+rSE its class is unchecked against measurements", "RPA+rSE": -1.38, "RPA": -1.37, "r²SCAN+rVV10": -1.42, "rev-vdW-DF2": -1.23, "RPBE-D3": -1.08, "HSE06-D3": -1.43, "ωB97M-V": -1.42}], "agreement": {"margin": 0.05, "all methods": {"on_each_member's_sign": {"agree": 10, "disagree": 0}, "on_each_pair's_order": {"agree": 37, "disagree": 3, "too_close_to_tell": 5}}, "RPA against RPA+rSE": {"on_each_member's_sign": {"agree": 10, "disagree": 0}, "on_each_pair's_order": {"agree": 42, "disagree": 0, "too_close_to_tell": 3}, "mean_difference": 0.04, "mean_absolute_difference_as_percent_of_the_mean_size": 4.3, "mean_absolute_difference_in_changes_between_members_as_percent_of_their_mean_size": 7.8}, "r²SCAN+rVV10 against RPA+rSE": {"on_each_member's_sign": {"agree": 10, "disagree": 0}, "on_each_pair's_order": {"agree": 41, "disagree": 0, "too_close_to_tell": 4}, "mean_difference": -0.056, "mean_absolute_difference_as_percent_of_the_mean_size": 5.3, "mean_absolute_difference_in_changes_between_members_as_percent_of_their_mean_size": 7.7}, "rev-vdW-DF2 against RPA+rSE": {"on_each_member's_sign": {"agree": 10, "disagree": 0}, "on_each_pair's_order": {"agree": 38, "disagree": 2, "too_close_to_tell": 5}, "mean_difference": 0.062, "mean_absolute_difference_as_percent_of_the_mean_size": 6.9, "mean_absolute_difference_in_changes_between_members_as_percent_of_their_mean_size": 11.6}, "RPBE-D3 against RPA+rSE": {"on_each_member's_sign": {"agree": 10, "disagree": 0}, "on_each_pair's_order": {"agree": 37, "disagree": 3, "too_close_to_tell": 5}, "mean_difference": 0.145, "mean_absolute_difference_as_percent_of_the_mean_size": 14.5, "mean_absolute_difference_in_changes_between_members_as_percent_of_their_mean_size": 24.5}, "HSE06-D3 against RPA+rSE": {"on_each_member's_sign": {"agree": 10, "disagree": 0}, "on_each_pair's_order": {"agree": 41, "disagree": 0, "too_close_to_tell": 4}, "mean_difference": -0.035, "mean_absolute_difference_as_percent_of_the_mean_size": 5.7, "mean_absolute_difference_in_changes_between_members_as_percent_of_their_mean_size": 11.6}, "ωB97M-V against RPA+rSE": {"on_each_member's_sign": {"agree": 10, "disagree": 0}, "on_each_pair's_order": {"agree": 40, "disagree": 0, "too_close_to_tell": 5}, "mean_difference": -0.036, "mean_absolute_difference_as_percent_of_the_mean_size": 4.7, "mean_absolute_difference_in_changes_between_members_as_percent_of_their_mean_size": 7.5}}}]}